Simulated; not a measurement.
{"series": "Ordered monolayers: R–NH₂ → RNH₂*; bare Ta(110); 3.72 molecules per nm²", "what_changes": "the tail", "about": "These values are gathered from the members' own records, and the series may have further members that aren't given here. A pair of members is compared in the methods that have both. The methods disagree on it if two put it in opposite orders, each by more than any stated margin, and it's otherwise too close to tell if one is within that margin. Signs are counted likewise. A percentage is null where the mean size is within the margin. Agreement between methods doesn't show that they're right.", "quantities": [{"quantity": "the energy of the equation, per molecule, in eV", "methods_and_checks": ["Plane-wave PAW DFT in VASP 6.6.1, at 0 K with no vibrations. rev-vdW-DF2 relaxed the structures, and r²SCAN+rVV10, optB88-vdW and BEEF-vdW are single points on those. These calculations missed our marks against measured monolayers, as their changes of work function are off by 69 to 87%, mostly too negative, and their energies are unchecked. A second, harder search of 55 random layers found a packing over 0.1 eV lower for 3 of them, by up to 0.3 eV (16%). It moved their changes of work function, which depend strongly on the packing, by about 0.14 eV (12%) on average, and by up to 1.6 eV."], "members": [{"member": "R = butyl", "rev-vdW-DF2": -1.27, "r²SCAN+rVV10": -1.38, "optB88-vdW": -1.4, "BEEF-vdW": -0.94}, {"member": "R = phenyl", "note": "A ring has leant over, and binds the metal through its own carbons, so its values are unlike an upright layer's, which in BEEF-vdW is often the lower.", "rev-vdW-DF2": -1.72, "r²SCAN+rVV10": -2.02, "optB88-vdW": -1.63, "BEEF-vdW": -1.0}, {"member": "R = octyl", "rev-vdW-DF2": -1.63, "r²SCAN+rVV10": -1.73, "optB88-vdW": -1.89, "BEEF-vdW": -1.23}, {"member": "R = 1H,1H,2H,2H-perfluorodecyl", "rev-vdW-DF2": -1.71, "r²SCAN+rVV10": -1.97, "optB88-vdW": -2.2, "BEEF-vdW": -1.64}, {"member": "R = dodecyl", "rev-vdW-DF2": -1.98, "r²SCAN+rVV10": -2.09, "optB88-vdW": -2.38, "BEEF-vdW": -1.51}, {"member": "R = octadecyl", "rev-vdW-DF2": -2.53, "r²SCAN+rVV10": -2.65, "optB88-vdW": -3.15, "BEEF-vdW": -1.91}], "agreement": {"margin": 0.1, "all methods": {"on_each_member's_sign": {"agree": 6, "disagree": 0}, "on_each_pair's_order": {"agree": 9, "disagree": 2, "too_close_to_tell": 4}}, "r²SCAN+rVV10 against rev-vdW-DF2": {"on_each_member's_sign": {"agree": 6, "disagree": 0}, "on_each_pair's_order": {"agree": 11, "disagree": 0, "too_close_to_tell": 4}, "mean_difference": -0.167, "mean_absolute_difference_as_percent_of_the_mean_size": 9.2, "mean_absolute_difference_in_changes_between_members_as_percent_of_their_mean_size": 19.8}, "optB88-vdW against rev-vdW-DF2": {"on_each_member's_sign": {"agree": 6, "disagree": 0}, "on_each_pair's_order": {"agree": 12, "disagree": 0, "too_close_to_tell": 3}, "mean_difference": -0.302, "mean_absolute_difference_as_percent_of_the_mean_size": 18.4, "mean_absolute_difference_in_changes_between_members_as_percent_of_their_mean_size": 64.8}, "BEEF-vdW against rev-vdW-DF2": {"on_each_member's_sign": {"agree": 6, "disagree": 0}, "on_each_pair's_order": {"agree": 10, "disagree": 1, "too_close_to_tell": 4}, "mean_difference": 0.435, "mean_absolute_difference_as_percent_of_the_mean_size": 24.1, "mean_absolute_difference_in_changes_between_members_as_percent_of_their_mean_size": 56.9}}}, {"quantity": "the change of work function, in eV", "methods_and_checks": ["Plane-wave PAW DFT in VASP 6.6.1, at 0 K with no vibrations. rev-vdW-DF2 relaxed the structures, and r²SCAN+rVV10, optB88-vdW and BEEF-vdW are single points on those. These calculations missed our marks against measured monolayers, as their changes of work function are off by 69 to 87%, mostly too negative, and their energies are unchecked. A second, harder search of 55 random layers found a packing over 0.1 eV lower for 3 of them, by up to 0.3 eV (16%). It moved their changes of work function, which depend strongly on the packing, by about 0.14 eV (12%) on average, and by up to 1.6 eV."], "members": [{"member": "R = butyl", "rev-vdW-DF2": -2.59, "r²SCAN+rVV10": -2.77, "optB88-vdW": -2.59, "BEEF-vdW": -2.57}, {"member": "R = phenyl", "note": "A ring has leant over, and binds the metal through its own carbons, so its values are unlike an upright layer's, which in BEEF-vdW is often the lower.", "rev-vdW-DF2": -2.08, "r²SCAN+rVV10": -2.27, "optB88-vdW": -2.05, "BEEF-vdW": -1.97}, {"member": "R = octyl", "rev-vdW-DF2": -2.55, "r²SCAN+rVV10": -2.71, "optB88-vdW": -2.56, "BEEF-vdW": -2.54}, {"member": "R = 1H,1H,2H,2H-perfluorodecyl", "rev-vdW-DF2": -1.24, "r²SCAN+rVV10": -1.41, "optB88-vdW": -1.24, "BEEF-vdW": -1.18}, {"member": "R = dodecyl", "rev-vdW-DF2": -2.57, "r²SCAN+rVV10": -2.73, "optB88-vdW": -2.58, "BEEF-vdW": -2.56}, {"member": "R = octadecyl", "rev-vdW-DF2": -2.57, "r²SCAN+rVV10": -2.74, "optB88-vdW": -2.57, "BEEF-vdW": -2.56}], "agreement": {"margin": 0.3, "all methods": {"on_each_member's_sign": {"agree": 6, "disagree": 0}, "on_each_pair's_order": {"agree": 9, "disagree": 0, "too_close_to_tell": 6}}, "r²SCAN+rVV10 against rev-vdW-DF2": {"on_each_member's_sign": {"agree": 6, "disagree": 0}, "on_each_pair's_order": {"agree": 9, "disagree": 0, "too_close_to_tell": 6}, "mean_difference": -0.172, "mean_absolute_difference_as_percent_of_the_mean_size": 7.6, "mean_absolute_difference_in_changes_between_members_as_percent_of_their_mean_size": 2.5}, "optB88-vdW against rev-vdW-DF2": {"on_each_member's_sign": {"agree": 6, "disagree": 0}, "on_each_pair's_order": {"agree": 9, "disagree": 0, "too_close_to_tell": 6}, "mean_difference": 0.00167, "mean_absolute_difference_as_percent_of_the_mean_size": 0.4, "mean_absolute_difference_in_changes_between_members_as_percent_of_their_mean_size": 2.8}, "BEEF-vdW against rev-vdW-DF2": {"on_each_member's_sign": {"agree": 6, "disagree": 0}, "on_each_pair's_order": {"agree": 9, "disagree": 0, "too_close_to_tell": 6}, "mean_difference": 0.0367, "mean_absolute_difference_as_percent_of_the_mean_size": 1.6, "mean_absolute_difference_in_changes_between_members_as_percent_of_their_mean_size": 8.0}}}]}